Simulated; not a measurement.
{"formula": "Ti6InAl5", "space_group": "Immm", "property": "magnetic ordering temperature, exchange couplings and magnons", "method": {"name": "r²SCAN linear response, with a classical Monte Carlo", "program": "The DFT code and UppASD 6.0.2"}, "notes": ["The spins are turned slightly, with all the electrons free to relax, and the energy is mapped on E = −Σ J e·e over pairs of unit vectors, so a positive J favours parallel spins.", "The model leaves out anisotropy, which can hold a collinear order against a small gain.", "The Curie–Weiss temperature is much rougher than an ordering temperature, and can have the wrong sign where couplings compete.", "A coupling's neighbours are the number of such pairs that an atom of its first site has, on average.", "An element's sites are numbered as they come in the structure."], "caution": "Some of these results are doubtful; see the notes after them.", "structure": {"cell": {"a": 4.01, "b": 8.248, "c": 12.012}, "sites": [["Ti", "4g", 0, 0.2634, 0], ["Ti", "8l", 0, 0.241, 0.3316], ["In", "2b", 0, 0.5, 0.5], ["Al", "2c", 0.5, 0.5, 0], ["Al", "4i", 0, 0, 0.1686], ["Al", "4j", 0.5, 0, 0.3305]], "relaxed_in": "r²SCAN", "starting_structure": "a guess, made by putting other elements into another crystal's structure, and relaxing or resizing it with learned potentials"}, "values": {"neel_temperature_K": null, "mean_field_temperature_K": null, "curie_weiss_temperature_K": -33, "model_keeps_the_order": false, "magnon_bandwidth_meV": null, "mean_spins_with_what_they_induce_μB": {"Ti1": 0.46, "Ti2": 0.49}, "chief_couplings": [{"pair": "Ti2–Ti2", "distance_Å": 2.81, "neighbours": 2, "spins": "opposed", "J_meV": 0.02}, {"pair": "Ti2–Ti2", "distance_Å": 3.98, "neighbours": 1, "spins": "opposed", "J_meV": -1.63}, {"pair": "Ti2–Ti2", "distance_Å": 4.01, "neighbours": 2, "spins": "parallel", "J_meV": 1.84}, {"pair": "Ti2–Ti2", "distance_Å": 4.99, "neighbours": 4, "spins": "parallel", "J_meV": 0.93}, {"pair": "Ti2–Ti2", "distance_Å": 5.7, "neighbours": 2, "spins": "parallel", "J_meV": -2.48}, {"pair": "Ti2–Ti2", "distance_Å": 6.33, "neighbours": 6, "spins": "opposed", "J_meV": -1.33}, {"pair": "Ti1–Ti2", "distance_Å": 2.85, "neighbours": 4, "spins": "opposed", "J_meV": -1.43}, {"pair": "Ti1–Ti2", "distance_Å": 3.99, "neighbours": 2, "spins": "parallel", "J_meV": 0.68}, {"pair": "Ti1–Ti2", "distance_Å": 5.65, "neighbours": 4, "spins": "parallel", "J_meV": -2.48}, {"pair": "Ti1–Ti1", "distance_Å": 3.9, "neighbours": 1, "spins": "opposed", "J_meV": -1.74}, {"pair": "Ti1–Ti1", "distance_Å": 4.01, "neighbours": 2, "spins": "parallel", "J_meV": 0.24}, {"pair": "Ti1–Ti1", "distance_Å": 8.5, "neighbours": 4, "spins": "opposed", "J_meV": 2.05}]}, "ground_state": {"method": "r²SCAN", "program": "dft", "energy_above_hull_meV_per_atom": 5, "magnetic_order": "antiferromagnetic", "kind_of_order_is_decided_in_this_method": false}, "notes_on_the_results": {"notes": ["In this calculation it is a metal.", "All of one atom's couplings add up to: Ti1 +10.6, Ti2 +11.8 meV. In such a sum each counts as positive where it favours this order. The model fades them out between 12 and 24 Å, and each sum is of the faded ones, though the chief couplings are given whole. Couplings that aren't listed change these sums markedly. In the model, parallel spins lie 10 meV per spin above this order, with the structure held.", "Cooled in UppASD, the model ends in a spiral or canted state, 4.2 meV per spin below this order. That gain is 42.3% of the cooled state's energy. In that state the Ti1–Ti2 pairs at 5.65 Å that are parallel in this order have a mean cosine of −0.98, and the Ti2–Ti2 pairs at 8.50 Å that are opposed in this order have a mean cosine of +0.31.", "In a classical Monte Carlo (UppASD) the cooled state orders at 56 K, against 77 K in mean field. Since that state isn't the collinear order that was calculated, neither of its temperatures is given as a value. Couplings from small turns may not hold so far from the calculated order, so they suggest only that turning some spins would lower it. Moments this small change their size as they turn, which the model leaves out, so the temperatures may be wrong by a factor of two or more.", "The response is on a k-mesh of 576 points, with a smearing of 0.1 eV.", "A metal's distant couplings converge slowly. In our test on 142 metals of up to 16 atoms, by the force theorem, a k-mesh 1.5 times as fine, with the couplings faded out by 36 Å, changed the mean-field temperature by a median 1%. It changed those stiffnesses and magnon speeds that we would give as values by a median 3%, and one in ten by over 14%, and it reversed the order's stability against small turns in 9 of the metals.", "The remaining notes are on the crystal's structure and ground state.", "The magnetic order is undecided, since the lowest states are too close to rank with confidence. Only some starts reach its moments, and DFT often gives such a metal moments that the real one lacks, so this one's may not be real."]}, "run_times": {"this_property": ["r²SCAN single point (12 atoms, 96 k-points, spin-polarised, light settings): 22 s on 4 vCPUs (Intel Xeon).", "r²SCAN single point with exchange couplings (12 atoms, 576 k-points, spin-polarised): 11 min on 60 vCPUs (Intel Xeon).", "UppASD, classical Heisenberg Monte Carlo temperature scan with the model's ground state (6 spins and 5,254 couplings per cell, supercells of some thousands of spins): 11 min on 4 vCPUs (AMD EPYC).", "Together these used 12 vCPU-hours."]}}